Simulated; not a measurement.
{"property": "binding of a point defect to a dislocation", "host": "Mo", "host_structure": "bcc", "dislocation": "1/2⟨111⟩ 71° mixed dislocation", "burgers_vector": "1/2⟨111⟩, 2.71 Å long", "line": "⟨111⟩", "glide_plane": "{110}", "defect": "Mo vacancy", "series": ["Substitutes for Mo, and its vacancy, at the 1/2⟨111⟩ 71° mixed dislocation in Mo, by defect", "Mo vacancy at the dislocations of Mo, by dislocation", "A vacancy at the 1/2⟨111⟩ 71° mixed dislocation in bcc elements, by host"], "definition": "The defect's energy in the perfect crystal less that at its best place found at the core, each over the same cell without it, so that a positive value means attraction. The defect is defined by the atoms added and removed, and may take any shape.", "cell": "A periodic cell of 609 atoms, 8.1 Å long along the line, has two straight dislocations of opposite sign. Each lies 22 Å from the nearest other, and the cell was strained to cancel its mean normal stresses across the line, which leaves shear stresses of up to 0.6 GPa. One dislocation takes the defect.", "method": "Plane-wave PAW DFT in our DFT code, at 0 K, with no vibrations or spin–orbit coupling. Every run has a cutoff of 330 eV (the middle of its fade, and below the program's default for many elements) and Gaussian smearing of 0.25 eV. PBEsol relaxed the structures, at its own lattice. The values in r²SCAN and RPBE are single points on those, scaled to each one's own volume. Each supercell's energy follows our DFT code's search for lower electronic states, magnetic ones included. The reference is a perfect supercell of 216 atoms with the same length along the line. Forces are under 0.02 eV/Å, with the atoms over 11 Å across the line from the defect held, on a 1×1×2 k-mesh that is shifted by a quarter step. Half-shifted meshes of 2×2×8 and 3×3×8 in the two cells, run from the same moments with no new search, change PBEsol's binding by +0.06 eV, which is added to each method's value. They also decide between places within 0.08 eV.", "search": "At the core the learned potential PET-MAD made 33 relaxations, from unlike sites and from random leaps. DFT relaxed 4 structures: the lowest of those and some sites picked for their strain or bonding. The perfect crystal was searched likewise, with 1 in DFT.", "known_errors": "This kind of calculation narrowly missed its check against measurements. r²SCAN gave 9 of 13 bindings within a factor of 1.5 (median error 18%), while H in Al, N in Fe, O in Ta and Ag in Al were 36 to 70% too weak. Differences between like cases had 13 of 16 signs right, but a median error of 53%, where 50% was allowed. That covers only the hosts Al, Fe, Ni, Cu, Ag, Ta and W. In a test with embedded-atom potentials, this cell bound a vacancy 9% more strongly in W and 9% more strongly in Fe than a cell over twice as wide. In 5 DFT repeats, a line at least half as long again changed the binding by 0.015 eV (3%) on average. In 11 random cases, a search twice as wide and from another seed changed none by over 0.03 eV (3%). On nine bindings in Al, Cu, Mo and W, eight of them in smaller cells, r²SCAN in VASP differed by 0.012 eV (2%) on average, and by at most 0.035 eV (9%). On 27 in Al, Nb and Ta it differed by 0.029 eV (4%) on average, and most for Fe, whose moments differed too: by 0.12 eV (14%) in Ta, and by 0.23 eV in Nb, where our DFT code found no binding. In 58 tests of r²SCAN, PBEsol and RPBE on small cells, these settings gave forces within 0.5% of those at 600 eV with the default cores.", "binding_energy_eV": {"PBEsol": 2.0, "r²SCAN": 2.05, "RPBE": 1.86}, "agreement": "All find attraction. They span 0.19 eV, or 10% of their mean size.", "by_place": {"about": "PBEsol's binding at each unlike place that it relaxed, on the relaxations' mesh, plus the finer meshes' change of the best place's binding. So the other rows can be 0.1 eV off. A vacancy that hopped has no volume here.", "columns": ["x from the core's middle (Å)", "y", "the clean site's volume (% over the crystal's)", "nearest atoms", "binding (eV)"], "rows": [[-0.8, -0.5, null, "10 Mo at 1.13–2.91 Å from the defect's middle", 2.0], [-0.8, -0.5, -3.4, "10 Mo at 1.19–2.93 Å from the defect's middle", 2.0], [-0.8, -0.5, null, "10 Mo at 1.18–2.92 Å from the defect's middle", 2.0], [-18.5, 0.2, 0.0, "14 Mo at 2.68–3.10 Å from the defect's middle", 0.07, "between the dislocations"]]}, "structures_in_PBEsol": {"about": "Of the main states. Atoms are given in Å from the middle of the defect, with z along the line, and at the core y normal to {110}. The crystal's nearest neighbours are 2.71 Å apart.", "clean_core": {"atoms_unlike_the_crystal's_by_common_neighbour_analysis_in_2.71_ang_of_line": {"other": 4}}, "at_the_core": {"ang_from_the_core's_middle": 1.0, "side": "the extra half-plane's (compressed)", "nearest_atoms": "10 Mo at 1.13–2.91 Å from the defect's middle", "moment_added_to_the_cell_muB": 0.0, "atoms": ["Mo 1.03 0.27 0.38", "Mo -2.40 0.21 -0.84", "Mo 0.84 -2.22 -1.04", "Mo -0.30 0.00 2.61", "Mo -0.64 2.35 1.10", "Mo -1.54 -2.12 0.83", "Mo -0.28 -0.01 -2.76", "Mo -0.58 2.30 -1.53", "Mo 1.99 0.01 -2.02", "Mo 0.86 -2.23 1.65", "Mo -2.60 0.18 1.79", "Mo -1.57 -2.17 -1.86", "Mo 2.40 2.39 -0.47", "Mo 3.24 -2.09 -0.20", "Mo 1.96 0.00 3.39", "Mo 2.35 2.32 2.20"]}, "in_the_perfect_crystal": {"nearest_atoms": "14 Mo at 2.68–3.10 Å from the defect's middle", "ang_off_its_site": 0.0, "host_atoms_that_moved_over_0.3_bonds": 0, "moment_added_to_the_cell_muB": 0.0, "atoms": ["Mo -2.53 0.00 -0.89", "Mo 2.53 0.00 0.90", "Mo -1.27 -2.19 0.90", "Mo 1.26 -2.19 -0.90", "Mo 1.27 2.19 -0.90", "Mo -1.26 2.19 0.90", "Mo 0.00 0.00 -2.71", "Mo 0.00 0.00 2.71", "Mo 1.26 -2.18 1.79", "Mo -1.26 2.18 -1.79", "Mo -1.26 -2.18 -1.79", "Mo 2.53 0.00 -1.80", "Mo 1.26 2.19 1.80", "Mo -2.53 0.00 1.80"]}}, "run_times": ["PBEsol relaxation of the host alone in the dipole's cell, with a search for lower electronic states, in our DFT code (609 atoms): 175 s on one H200.", "a search of a defect's sites and shapes, with the learned potential PET-MAD, 2 runs (216 to 609 atoms): 105 to 201 s each on 16 vCPUs (AMD EPYC).", "PBEsol relaxation of the defect in the dipole's cell, with a search for lower electronic states, in our DFT code, 4 runs (608 atoms): 158 to 207 s each on one H200.", "PBEsol single point of the host alone in the dipole's cell, on a finer mesh, in our DFT code (609 atoms): 94 s on one H100.", "PBEsol single point of the defect in the dipole's cell, on a finer mesh, in our DFT code (608 atoms): 110 s on one H100.", "PBEsol single point of the defect in the dipole's cell, on a finer mesh, in our DFT code, 2 runs (608 atoms): 88 to 94 s each on one H200.", "r²SCAN single point of the defect in the dipole's cell, with a search for lower electronic states, in our DFT code (608 atoms): 262 s on one H100.", "r²SCAN single point of the host alone in the dipole's cell, with a search for lower electronic states, in our DFT code (609 atoms): 256 s on one H100.", "RPBE single point of the defect in the dipole's cell, with a search for lower electronic states, in our DFT code (608 atoms): 140 s on one H200.", "RPBE single point of the host alone in the dipole's cell, with a search for lower electronic states, in our DFT code (609 atoms): 140 s on one H200.", "PBEsol relaxation of the host alone in the perfect supercell, with a search for lower electronic states, in our DFT code (216 atoms): 694 s on 16 vCPUs (AMD EPYC).", "PBEsol relaxation of the defect in the perfect supercell, with a search for lower electronic states, in our DFT code (215 atoms): 722 s on 16 vCPUs (AMD EPYC).", "PBEsol single point of the host alone in the perfect supercell, on a finer mesh, in our DFT code (216 atoms): 24 s on one H100.", "PBEsol single point of the defect in the perfect supercell, on a finer mesh, in our DFT code (215 atoms): 27 s on one H200.", "r²SCAN single point of the defect in the perfect supercell, with a search for lower electronic states, in our DFT code (215 atoms): 1,320 s on 16 vCPUs (AMD EPYC).", "r²SCAN single point of the host alone in the perfect supercell, with a search for lower electronic states, in our DFT code (216 atoms): 1,395 s on 16 vCPUs (AMD EPYC).", "RPBE single point of the defect in the perfect supercell, with a search for lower electronic states, in our DFT code (215 atoms): 724 s on 16 vCPUs (AMD EPYC).", "RPBE single point of the host alone in the perfect supercell, with a search for lower electronic states, in our DFT code (216 atoms): 748 s on 16 vCPUs (AMD EPYC)."]}